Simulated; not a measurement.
{"formula": "Cs2Li2SiSe4", "space_group": "P-1", "property": "band gap", "method": {"name": "HSE06, without phonons or spin–orbit coupling, but for the values that name the coupling", "program": "dft", "known_error": "In our tests on 150 semiconductors to which it gave 1 to 4 eV, HSE06 missed the measured gap by 0.3 eV on average, and was up to about 1 eV too narrow in ionic ones."}, "notes": ["Coordinates of k are in the reciprocal axes of the conventional cell."], "structure": {"cell": {"a": 7.068, "b": 7.084, "c": 10.889, "alpha": 75.33, "beta": 87.55, "gamma": 86.86}, "sites": [["Cs", "2i", 0.15, 0.4791, 0.2715], ["Cs", "2i", 0.2965, 0.2334, 0.9386], ["Li", "2i", 0.1916, 0.9287, 0.458], ["Li", "2i", 0.4425, 0.2742, 0.5852], ["Si", "2i", 0.3208, 0.8611, 0.733], ["Se", "2i", 0.131, 0.1199, 0.6226], ["Se", "2i", 0.1987, 0.7344, 0.9269], ["Se", "2i", 0.3447, 0.6301, 0.6152], ["Se", "2i", 0.3927, 0.0091, 0.2584]], "relaxed_in": "r²SCAN+rVV10", "starting_structure": "a guess, made by putting other elements into another crystal's structure, and relaxing or resizing it with learned potentials"}, "values": {"band_gap_eV": 3.32, "gap_type": "indirect", "valence_top_at": "zone-boundary point k = (0.5, 0, 0)", "conduction_bottom_at": "Γ", "least_direct_gap_eV": 3.42, "least_direct_gap_at": "Γ", "band_gap_with_spin_orbit_eV": 3.29}, "ground_state": {"method": "r²SCAN+rVV10", "program": "dft", "energy_above_hull_meV_per_atom": 0, "band_gap_eV": 2.8, "magnetic_order": "none"}, "notes_on_the_results": {"notes": ["The gap with spin–orbit coupling is HSE06's, less the 0.03 eV that the coupling takes from the gap in r²SCAN on this structure."]}, "run_times": {"this_property": ["HSE06 single point with band energies (18 atoms, 24 k-points, bands at 5 k-points): 36 s on 32 vCPUs (Intel Xeon).", "r²SCAN single point (18 atoms, 24 k-points): 29 s on 4 vCPUs (Intel Xeon).", "r²SCAN single point (18 atoms, 90 k-points): 31 s on 16 vCPUs (Intel Xeon).", "r²SCAN single point with band energies, 2 runs (18 atoms, 24 k-points): 15 s (bands at 29 k-points) and 23 s (bands at 104 k-points) on 16 vCPUs.", "r²SCAN+SOC single point with band energies (18 atoms, 24 k-points, with a search for the band edges over many further k-points): 39 s on 16 vCPUs (Intel Xeon).", "Together these used 50 vCPU-minutes.", "Of these, the runs added for a study of the band edges with spin–orbit coupling (methods run: r²SCAN, r²SCAN+SOC) used 31 vCPU-minutes.", "A calculation may also rest on runs that weren't added for it."]}}